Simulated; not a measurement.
{"formula": "Ti3AsSe3", "space_group": "P6_3/m", "property": "magnetic ground state among collinear orders", "method": {"name": "r²SCAN", "program": "dft", "known_error": "On metals with no moment on V to Ni or in an f shell in our tests, it told rightly whether a magnet has a net moment or is an antiferromagnet in 4 of 7, gave moments to 7 of 18 that have no magnetic order, and made weak magnets' moments several times too large. Its competing phases and elements may have used any of our builds. Put on one zero, their energies agreed within 0.13 meV per atom in nine of ten, but about one magnetic run in fifty ended in another state."}, "notes": ["The moments are spins alone, and a site's is that within a sphere whose radius is about 0.4 of its atom's shortest bond."], "caution": "Some of these results are doubtful; see the notes after them.", "values": {"magnetic_order": "ferromagnetic", "kind_of_order_is_decided_in_this_method": false, "net_moment_μB_per_formula_unit": 0.89, "magnetisation_T": 0.068, "site_moments_μB": {"Ti": [0.51, 0.47, -0.24], "Se": [0.0, -0.03]}, "spin_polarisation_at_fermi_level_percent": -21, "list_of_orders": [{"order": "spins opposed in 2/3 of the Ti–Ti pairs at 3.23 Å and all at 3.58 Å (0.3 μB on only half of the Ti)", "energy_meV_per_magnetic_atom": -0.8}, {"order": "parallel spins (0.2 μB on Ti)", "energy_meV_per_magnetic_atom": 0}, {"order": "parallel spins (0.4 μB on only 2/3 of the Ti)", "energy_meV_per_magnetic_atom": 0.5}, {"order": "parallel spins (0.3 μB on only 2/3 of the Ti)", "energy_meV_per_magnetic_atom": 0.5}]}, "structure": {"cell": {"a": 9.952, "c": 3.592}, "sites": [["Ti", "6h", 0.491, 0.1354, 0.25], ["As", "2c", "1/3", "2/3", 0.25], ["Se", "6h", 0.3544, 0.3062, 0.25]], "relaxed_in": "r²SCAN", "starting_structure": "a guess, made by putting other elements into another crystal's structure, and relaxing or resizing it with learned potentials"}, "ground_state": {"method": "r²SCAN", "program": "dft", "energy_above_hull_meV_per_atom": 0}, "notes_on_the_results": {"notes": ["By their coarse meshes of k-points, the list's energies can be several meV off.", "The polarisation is averaged over about 0.1 eV, and is negative since it favours the minority spin.", "The magnetic order is undecided, since the lowest states are too close to rank with confidence. One of them has opposed spins and no net moment, and the values are for another. DFT often gives a metal weak moments that the real one lacks, so this one's may not be real.", "This is the lowest state found from 11 collinear starts. The list's distances and energies, per magnetic atom, are from rougher runs with fewer k-points, on the structure relaxed from parallel spins. With the two compared states relaxed and with the full k-points, the best other state lies 2.6 meV per magnetic atom higher. The list leaves out further states, from +2.5 up. The atoms that count as magnetic here are 2/3 of the Ti.", "In its magnetic order, a distortion strains the crystal by up to 0.6% and shifts atoms by up to 0.03 Å, which is averaged out in the structure that is given. Before that averaging, 2/3 of Ti has 4 Se (3 at 2.56 and 1 at 2.66 Å) and 1/3 has 4 Se (3 at 2.57 and 1 at 2.63 Å)."]}}